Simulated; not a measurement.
{"property": "how strain changes a point defect's energies", "host": "β-Ga2O3", "formula": "Ga2O3", "defect": "Mg on a site of Ga paired with N on a site of O", "symbol": "Mg_Ga–N_O", "method": "Plane-wave PAW DFT, in a supercell of 170 sites with one k-point away from Γ, Gaussian smearing of 0.01 eV and no symmetry, at 0 K and without vibrations, dispersion or spin–orbit coupling. Each charge starts from its own lowest site, structure and spin, which a search of many sites, rebonded shapes and random moves had found in r²SCAN and HSE06, without strain and with an older build. HSE06 relaxed the atoms to 0.005 eV/Å without strain, and to 0.01 at each strain of the series. DD-r²SCAN and r²SCAN each moved the atoms again, without strain. Each method has its own lattice and elastic constants, and its cutoff's middle is 510 eV in HSE06, 570 eV in DD-r²SCAN and 570 eV in r²SCAN. DD-r²SCAN is a dielectric-dependent global hybrid on r²SCAN, whose 26.5% of exact exchange is the inverse of r²SCAN's optical permittivity. G₀W₀ gives only the slope of the host's gap, on r²SCAN's orbitals and lattice and among 4×2×2 k-points, and warned that its gap or screening isn't converged. Each relaxed cell was searched for lower electronic states, with an open shell's net spin held. A strained one starts from the unstrained structure and magnetic order, so another form may come lower under strain. Dipoles come from the stress less the perfect supercell's, averaged over the defect's own symmetry. Charged formation energies have Kumagai and Oba's correction, with r²SCAN's static permittivity and its slope in the strain. Their dipoles take the band edge's own slope, in place of the program's estimated offset.", "known_error": "Against measurements, and as a share of their mean size, HSE06 missed the volumes of 12 dopants in Si, Ge, GaAs and diamond by 20% on average, the pressure shifts of 16 levels in Si, Ge, GaAs and InP by 19%, and the traceless dipoles of 6 defects in Si and diamond by 26%, with every clear sign right. Most of those levels' shifts are largely the band's own. No other host was checked, and so no oxide or nitride.", "definitions": "Strain and stress are positive in tension. The conventional cell's a lies along x and its b in the plane of x and y, and tensors are listed as xx, yy, zz, yz, xz and xy. The elastic dipole is minus the formation energy's slope in the strain, with the atoms' chemical potentials fixed. The relaxation volume is that energy's slope in the pressure, where 1 Å³ is 6.24 meV/GPa. It's the crystal's change of volume at a fixed number of sites. An atom's listed neighbours are only its nearest, and may leave out bonds that are over about a tenth longer. A charged defect's values depend on where its electrons go, and have the Fermi level tied to the valence band's top unless they name the conduction band. Where a strain splits either edge, dipoles and slopes take its mean, while the series takes the highest valence state and the lowest conduction one. Under biaxial strain the crystal is a film on the named plane with a free face, and under uniaxial stress a bar along the named direction with free sides, both by linear elasticity. The values hold only for the printed form and its copies under the host's symmetry. Any form on an unlike site or along an unlike bond wasn't strained, though it can lie close in energy and have slopes of the other sign.", "notes": ["By the search it can also take the charge -2, -1, 0 and +1, at which it wasn't strained.", "All the methods share a supercell and k-point that needn't have the host's symmetry. Where an unpaired electron has nearly equal orbitals to choose from, that can pick one or turn the dipole."], "host_crystal": {"space_group": "C2/m", "a_b_c_Å": {"HSE06": [12.279, 3.042, 5.808], "DD-r²SCAN": [12.163, 3.017, 5.77], "r²SCAN": [12.256, 3.04, 5.809]}, "β_in_HSE06_degrees": 103.8, "volume_per_atom_Å3": {"HSE06": 10.53, "DD-r²SCAN": 10.28, "r²SCAN": 10.51}, "bulk_modulus_GPa": {"HSE06": 181, "DD-r²SCAN": 197, "r²SCAN": 181}, "elastic_constants_in_HSE06_GPa": {"C11": 246, "C12": 127, "C13": 135, "C15": -19, "C22": 357, "C23": 81, "C25": 14, "C33": 358, "C35": 8, "C44": 52, "C46": 18, "C55": 76, "C66": 99}, "band_gap_eV": {"HSE06": 4.19, "DD-r²SCAN": 5.74, "r²SCAN": 3.02}, "gap_under_pressure_meV_per_GPa": {"HSE06": 46.3, "DD-r²SCAN": 44.7, "r²SCAN": 45.0, "G₀W₀": 53.8}, "dipole_to_add_per_unit_charge_for_the_conduction_band_in_HSE06_eV": [8.4, 7.8, 9.0, 0.0, -0.6, 0.0]}, "states": [{"charge": 3, "net_spin_μB": 1, "structure_in_HSE06": {"point_group_within_0.04_Å": "1", "in_words": "One Mg has 5 O at 1.93 to 2.17 Å, and lies 0.34 Å from a site of Ga, which in the perfect crystal has 6 neighbours at a mean 2.00 Å. One N lies between the sites, with 2 O at 1.33 Å. A site of O, which in the perfect crystal has 3 neighbours at a mean 1.91 Å, is empty, with 2 Ga at 2.17 to 2.26 Å and 1 Mg at 2.21 Å from its middle. The host's other largest moves are O by 0.81 Å, O by 0.47 Å, Ga by 0.35 Å and Ga by 0.33 Å. The largest moments, in μB, are 0.55 on N, 0.16 on O and 0.15 on O.", "nearest_atoms_Å": ["Mg -0.59 0.64 1.25", "N 0.68 0.29 -1.02", "O 1.99 0.37 -1.19", "O 0.19 1.46 -0.61", "O -2.36 0.57 0.49", "O -0.64 2.25 2.37", "O -0.65 -1.03 2.34", "O 1.41 0.58 1.70", "Ga -0.60 -0.86 -2.34", "Ga -0.53 -2.64 1.19"]}, "Bader_charges_and_volumes_in_HSE06": "Mg +1.75 e and 4.8 Å³; N +0.14 e and 9.8 Å³; the perfect host's Ga +2.01 e and 7.7 Å³; the perfect host's O -1.34 e and 12.4 Å³", "elastic_dipole_eV": {"HSE06": [6.3, 16.1, 23.1, 0.3, 1.7, -1.5], "DD-r²SCAN": [6.8, 17.1, 23.0, 0.2, 2.3, -1.5], "r²SCAN": [5.6, 15.1, 21.6, 0.3, 1.6, -1.4]}, "relaxation_volume_Å3": {"HSE06": 12.2, "DD-r²SCAN": 11.5, "r²SCAN": 11.2}, "relaxation_volume_with_the_Fermi_level_at_the_conduction_band_Å3": {"HSE06": 34.5, "DD-r²SCAN": 33.0, "r²SCAN": 32.9}, "slopes_of_the_formation_energy": {"meV_per_%_of_biaxial_strain": {"(0 0 1)": {"HSE06": -87, "DD-r²SCAN": -98, "r²SCAN": -75}}, "meV_per_%_of_strain_under_uniaxial_stress": {"[1 0 0]": {"HSE06": 52, "DD-r²SCAN": 48, "r²SCAN": 53}}}}], "agreement_of_the_methods": "Each of the defect's volumes and slopes has 3 methods. Of the 4 that aren't close to zero, they agree on every sign, and their range is a median 9% of the largest size.", "series_in_HSE06": {"hydrostatic_pressure": {"volume_change_%": [-1.5, 0.0, 1.5], "pressure_GPa": [2.8, 0.0, -2.63], "band_gap_eV": [4.316, 4.19, 4.065], "charge_+3": {"change_in_formation_energy_meV": [207, 0, -217], "the_same_at_the_conduction_band_meV": [584, 0, -592], "mean_distance_from_Mg_to_its_4_nearest_O_Å": [1.973, 1.985, 1.996], "mean_distance_from_N_to_its_2_nearest_O_Å": [1.331, 1.331, 1.332]}}, "biaxial_strain_on_(0 0 1)": {"strain_%": [-2.0, -1.0, 0.0, 1.0, 2.0], "stress_GPa": [-7.17, -3.62, 0.0, 3.62, 7.17], "volume_change_per_unit_strain": 1.39, "band_gap_eV": [4.386, 4.293, 4.19, 4.038, 3.861], "rise_of_the_valence_top_beyond_its_mean_slope_meV": [-2, -1, 0, 41, 98], "charge_+3": {"change_in_formation_energy_meV": [164, 83, 0, 32, 103], "the_same_at_the_conduction_band_meV": [752, 392, 0, -425, -885], "mean_distance_from_Mg_to_its_4_nearest_O_Å": [1.962, 1.973, 1.985, 1.998, 2.011], "mean_distance_from_N_to_its_2_nearest_O_Å": [1.329, 1.33, 1.331, 1.333, 1.334]}}, "uniaxial_stress_along_[1 0 0]": {"strain_%": [-1.0, 0.0, 1.0], "stress_GPa": [-1.6, 0.0, 1.59], "volume_change_per_unit_strain": 0.39, "band_gap_eV": [4.221, 4.19, 4.157], "charge_+3": {"change_in_formation_energy_meV": [-56, 0, 61], "the_same_at_the_conduction_band_meV": [36, 0, -39], "mean_distance_from_Mg_to_its_4_nearest_O_Å": [1.98, 1.985, 1.99], "mean_distance_from_N_to_its_2_nearest_O_Å": [1.33, 1.331, 1.332]}}}, "run_times": ["HSE06 relaxation and search for lower states of the perfect supercell, in the DFT code (170 atoms): 29 s on one H200.", "HSE06 relaxation and search for lower states, in the DFT code (170 atoms): 32 s on one H100.", "HSE06 relaxations and searches for lower states under strain of the perfect supercell, in the DFT code, 2 runs (170 atoms): 53 to 57 s each on one H200.", "HSE06 relaxations and searches for lower states under strain of the perfect supercell, in the DFT code (170 atoms): 91 s on one H100.", "HSE06 relaxations and searches for lower states under strain, in the DFT code (170 atoms): 249 s on one H100.", "DD-r²SCAN relaxation and search for lower states of the perfect supercell, in the DFT code (170 atoms): 42 s on one H200.", "DD-r²SCAN relaxation and search for lower states, in the DFT code (170 atoms): 60 s on one H100.", "r²SCAN relaxation and search for lower states of the perfect supercell, in the DFT code (170 atoms): 139 s on 8 vCPUs (AMD EPYC).", "r²SCAN relaxation and search for lower states, in the DFT code (170 atoms): 532 s on 8 vCPUs (Intel Xeon)."]}